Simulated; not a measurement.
{"series": "incorporation of an adatom, as the dopant changes (crystal: Si; face: (001)-2×1; cover: none; strain: strained by +1.5% in its plane)", "what_changes": "the dopant", "about": "These values are gathered from the members' own records, and the series may have further members that aren't given here. A pair of members is compared in the methods that have both. The methods disagree on it if two put it in opposite orders, each by more than any stated margin, and it's otherwise too close to tell if one is within that margin. Signs are counted likewise. A percentage is null where the mean size is within the margin. Agreement between methods doesn't show that they're right.", "quantities": [{"quantity": "the incorporation energy, in eV", "methods_and_checks": ["Plane-wave PAW DFT on slabs in the DFT code, with no zero-point terms. A learned potential proposed the structures, r²SCAN+rVV10 converged them, and any other method is a single point on those. This sort of energy hasn't been checked against measurements. RPBE has no dispersion term, so can put a state that dispersion binds, as it does a large adsorbed molecule, far too high. The methods' agreement is therefore also counted without it."], "members": [{"member": "Al", "note": "Its own record lists a doubt.", "r²SCAN+rVV10": -0.16, "HSE06-D3(BJ)": -0.08}, {"member": "As", "r²SCAN+rVV10": -0.36, "HSE06-D3(BJ)": -0.33, "rev-vdW-DF2": -0.31, "RPBE": -0.29}, {"member": "Bi", "note": "Its own record lists a doubt.", "r²SCAN+rVV10": -0.16, "HSE06-D3(BJ)": -0.13, "rev-vdW-DF2": 0.0}, {"member": "C", "note": "Its own record lists a doubt. In one of its states a bare dimer is flat, and the methods disagree on what that costs.", "HSE06-D3(BJ)": -0.74, "rev-vdW-DF2": -0.57, "RPBE": -0.57}, {"member": "Ga", "r²SCAN+rVV10": -0.01, "HSE06-D3(BJ)": 0.05, "rev-vdW-DF2": 0.2, "RPBE": 0.24}, {"member": "Ge", "r²SCAN+rVV10": 0.02, "HSE06-D3(BJ)": 0.04, "rev-vdW-DF2": 0.05, "RPBE": 0.06}, {"member": "In", "note": "Its own record lists a doubt.", "r²SCAN+rVV10": 0.29, "HSE06-D3(BJ)": 0.41}, {"member": "N", "note": "Its own record lists a doubt. In one of its states a bare dimer is flat, and the methods disagree on what that costs. The program warned of one of its states in HSE06-D3(BJ).", "r²SCAN+rVV10": -0.1, "HSE06-D3(BJ)": 0.03, "rev-vdW-DF2": 0.12, "RPBE": 0.1}, {"member": "P", "r²SCAN+rVV10": -0.34, "HSE06-D3(BJ)": -0.32, "rev-vdW-DF2": -0.31, "RPBE": -0.3}, {"member": "Pb", "r²SCAN+rVV10": 0.3, "HSE06-D3(BJ)": 0.29, "rev-vdW-DF2": 0.27, "RPBE": 0.41}, {"member": "S", "HSE06-D3(BJ)": 0.95, "rev-vdW-DF2": 0.65, "RPBE": 0.82}, {"member": "Sb", "r²SCAN+rVV10": -0.29, "HSE06-D3(BJ)": -0.31, "rev-vdW-DF2": -0.28, "RPBE": -0.11}, {"member": "Sn", "HSE06-D3(BJ)": 0.2, "rev-vdW-DF2": 0.19, "RPBE": 0.21}, {"member": "Te", "note": "Its own record lists a doubt.", "r²SCAN+rVV10": 0.44, "HSE06-D3(BJ)": 0.47, "rev-vdW-DF2": 0.5}]}]}